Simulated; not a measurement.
{"formula": "Zr3TaRu4", "space_group": "R-3m", "property": "Bader charges", "method": {"name": "r²SCAN, with Bader's analysis of the density", "program": "our DFT code", "known_error": "In our tests on over 100 crystals, our DFT code's and VASP's mean charges of an element differed by 0.01 e in the median, and by about 0.3 e at most, in perchlorates, where our DFT code's match a calculation with all the electrons."}, "notes": ["Sites are numbered by element in the order of the structure's list, and are given only where an element's atoms differ by 0.05 e or more.", "A Bader charge is not an oxidation state: in a salt it's usually smaller, and in an alloy it also counts how the atoms share the space.", "Our own script averages the atoms' charges, and gives any maximum of the density on a bond between two like atoms of a non-metal or metalloid to those atoms.", "Electrons between the atoms, as in an electride, count as an atom's unless the density has a maximum there.", "The values leave out spin–orbit coupling."], "values": {"mean_charges_e": {"Zr": 1.56, "Ta": 1.1, "Ru": -1.44}, "charges_of_unlike_sites_e": {"Ru1": -1.38, "Ru2": -1.51}, "mean_basin_volumes_Å3": {"Zr": 12.8, "Ta": 14.6, "Ru": 20.5}}, "structure": {"cell": {"a": 4.565, "c": 22.405}, "sites": [["Zr", "3a", 0, 0, 0], ["Zr", "6c", 0, 0, 0.2489], ["Ta", "3b", 0, 0, 0.5], ["Ru", "6c", 0, 0, 0.1268], ["Ru", "6c", 0, 0, 0.3771]], "relaxed_in": "r²SCAN", "starting_structure": "a guess, made by putting other elements into another crystal's structure, and relaxing or resizing it with learned potentials"}, "ground_state": {"method": "r²SCAN", "program": "our DFT code", "energy_above_hull_meV_per_atom": 20, "magnetic_order": "none"}, "run_times": {"this_property": ["Our DFT code, r²SCAN single point with Bader charges (8 atoms, 864 k-points): 19 s on 4 vCPUs (AMD EPYC)."]}}